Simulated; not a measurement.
{"film": "amorphous In–Ga oxide (In:Ga = 3:1)", "defect": "one F in place of an O", "series": "F atoms in place of O in amorphous In–Ga oxide (In:Ga = 3:1), from site to site", "method": "Plane-wave PAW DFT in our DFT code, at the one k-point (¼, ¼, ¼) and at the film's own fixed lattice. r²SCAN found the structures, with the middle of a smooth cutoff at 330 eV in the searches and then at 540 eV. HSE06, DD-PBE0 and HISS are single points at those structures, at 510 eV. DD-PBE0 has 1/ε∞ = 0.255 of exact exchange, by the film's calculated ε∞, and HISS is a double range-separated hybrid. An even number of electrons was relaxed without spin, and then tested for a lower magnetic state in r²SCAN, but not in the hybrids. \"HSE06, relaxed\" is no single point, but has each structure converged again in HSE06. At each charge DFT relaxed starting structures about the site. Where a first round of those gave a form of the wanted sort, with an even number of electrons, a learned potential proposed more. The lowest form of that sort was taken, which needn't be the lowest in the cell. Where hops were searched, it then settled, step by step, into any lower minimum that it reaches with its charge kept, either over less than 0.2 eV or, if that minimum is no hop away, by a way no higher than its lowest hop. The film wasn't annealed about it. At +1 it's the ion F⁻ at the chosen O's site, or within 2.5 Å of it. At −1, r²SCAN searched for a form that traps two further electrons on metals, of which one lies within 4.2 Å of that site or of the ion. Where there is none, or the level (+1/−1) lies over the conduction edge, it's a shallow donor as far as this search shows, and any such trap is at most metastable. Its starts had the ion at or beside its site, so that form and level are for an ion that has had no time to diffuse away. Parting into a neutral vacancy and a distant ion is often lower, and is estimated apart, where both were calculated. That adds the vacancy's formation energy to that of the added ion that is its cell's lowest in r²SCAN, with no interaction or barrier. Charge 0 wasn't searched, since all three traps of one electron that we tested gave it to the band in a larger cell. A hop moves the defect by over 1.5 Å, or changes which anions are bonded to each other. It keeps its charge all the way, and in r²SCAN has a barrier back of at least 0.15 eV. Ways on which the charge leaves for a band weren't aimed at, and don't count. A move of under 2.5 Å counts only if the ion both loses a metal and gains one. Changing places with an O was hardly searched. A hop may only cross the void that it's in, and leaving that can take several times as much, so the lowest doesn't show how mobile it is. Its hops were aimed at places between the film's atoms. Most leave its own site vacant, though an O may move in. Those by way of a second vacancy, which may be far lower, weren't searched. A hop's barrier is r²SCAN's highest saddle over the start, with no zero-point energy or correction for images. Where it has several, those within 0.1 eV of that one were tested too, and some lower ones, as where its prefactor is large. Its rate adds the waiting time over any of them that lengthens the wait by a quarter or more in some method. An untested one may still be the slowest. A rate is along that one way, and counts no time in any minimum but the start. A hop's end may fall further. A single hop may be undone, so these aren't the activation energies of diffusion. Climbing-image nudged elastic bands (NEBs) ran towards the likeliest neighbouring minima. A saddle was sought at each hump, and any that converged was relaxed down both sides, until saddles, or NEBs with no hump, joined the two ends, or a few rounds had run. The lowest hops found are given, with each sort of end in turn. Rates are from harmonic transition-state theory with quantum modes and no thermal expansion, times Skodje and Truhlar's tunnelling factor for a parabolic barrier. A prefactor is one saddle's rate divided by exp(−barrier/kT), so it includes the zero-point energy, which the barrier leaves out. Every method's rate has r²SCAN's prefactor, in which any other mode within 15 cm⁻¹ of zero counts as 15. The modes are the whole cell's, at the lower cutoff. Structures and charges are r²SCAN's. A way that was still unjoined after a few rounds of NEBs was dropped, unless those put it under every joined hop, in which case more were run. In, Ga and Zn count as bonded to O, F or N within 2.65, 2.35 and 2.5 Å, and to Cl within 0.35 more. Two anions are bonded within 2.1 Å, or 2.3 with Cl. A metal's count of O leaves out an added O₂. Its bond to O is broken or made if it passes that length by 0.15 Å on both sides.", "film's_making": "The film is modelled by 8 cubic, periodic and stoichiometric cells of 180 atoms, with no surface and no hydrogen of their own. A learned potential cooled each from a melt, at 10 K/ps from 1,900 to 700 K, at no pressure. r²SCAN relaxed the cells to zero pressure, though a cube keeps a shear stress of about 1 GPa, and aged them: it put a vacancy (neutral, and +2) or a proton at each O, or a hydride beside each metal atom, relaxed, undid that and relaxed again, and kept any form that was over 0.04 eV lower with no O–O or metal–metal bond. A wider search can still find lower ones. A sputtered or ALD film isn't made so, and its structure may differ.", "known_errors": "At 14 sites of seven such defects in two compositions, r²SCAN's search was repeated with about twice the starts and paths. Two, of F and Cl in an O's place, found lower starts and hadn't ended. Of the others' 14 lowest barriers, eight stayed within 0.05 eV, and six fell, by 3 to 23%, so a lower hop is often missed. Converged again in cells four times as large, in r²SCAN at the lower cutoff, 13 barriers moved by 0.06 eV (root mean square; 4% of their mean), and one of them by about 20%. Another, which moves 26 atoms, didn't converge there. At the same structures, 94 r²SCAN barriers, none of them O₂'s, differed in VASP by 0.05 eV (root mean square; 4% of their mean), and the oxide ion's by 9%. Against the RPA at the same structures, 131 barriers of F, Cl, N₂ and the oxide ion differed by 8% in r²SCAN, 4% in HSE06, 5% in DD-PBE0 and 14% in HISS (root mean squares, over their mean of 1.3 eV). These defects' prefactors weren't tested, and nor was the harmonic approximation.", "lab_check": "We know of no measured barrier or rate that is surely this defect's, so these values are unchecked.", "cell": {"atoms": "In54 Ga18 O108", "side_Å": 13.27, "film's_density_g/cm³": 6.51}, "site": "cell 1, site 148 (InGa2), an O that was chosen at random, apart from its cell's others", "charges": [{"charge": "+1", "start": {"it_is": "a fluoride ion", "its_anions": [{"atom": "F", "its_metals_(and_how_many_O_each_has)": "Ga at 2.10 Å (4 O), In at 2.23 Å (4 O), In at 2.60 Å (5 O)", "Bader_charge_e": -0.8}]}, "search": "36 relaxations at neighbouring places, 16 NEBs and 21 saddles, some of which may be the same", "hops": [{"hop": "F moves to another place", "its_move_Å": 3.45, "its_metals": {"kept": "In", "lost": "InGa", "gained": "In2"}, "from_its_site_at_the_start_and_the_end_Å": [0.9, 3.8], "an_O_ends_within_1_Å_of_where_it_was": false, "saddles_on_the_way": 1, "film's_change": {"furthest_move": "F by 3.45 Å", "move_over_0.5_Å": "1 F and 2 O", "bonds_broken": "1 In–O and 1 Ga–O", "bonds_made": "2 In–O"}, "saddle": {"its_unstable_mode_moves_most": "F", "its_anions": [{"atom": "F", "its_metals_(and_how_many_O_each_has)": "In at 2.04 Å (5 O), In at 2.06 Å (5 O)", "Bader_charge_e": -0.79}], "atoms_within_3.5_Å_of_the_moving_F_xyz": "F 0.00 0.00 0.00; In -0.05 2.03 -0.11; In -0.68 -1.86 0.54; Ga 2.13 -0.56 -0.96; O 1.36 0.92 -1.80; O 1.00 -2.08 -0.84; O 0.23 1.66 1.94; O -0.96 -0.89 2.34; O -2.54 -1.13 -0.18; O -2.08 2.10 -0.86; O 3.20 0.36 0.33; In -1.68 1.05 2.85", "imaginary_wavenumber_cm⁻¹": 103}, "end": {"it_is": "a fluoride ion", "its_anions": [{"atom": "F", "its_metals_(and_how_many_O_each_has)": "In at 2.08 Å (5 O), In at 2.12 Å (4 O), In at 2.54 Å (5 O)", "Bader_charge_e": -0.8}]}, "end_over_the_start_eV": {"r²SCAN": 1.15, "HSE06": 1.19, "DD-PBE0": 1.19, "HISS": 1.22, "HSE06, relaxed": 1.19}, "barrier_eV": {"r²SCAN": 1.43, "HSE06": 1.51, "DD-PBE0": 1.52, "HISS": 1.65, "HSE06, relaxed": 1.45}, "barrier's_range_across_methods": {"eV": 0.22, "percent_of_their_mean": 14}, "zero-point_change_eV": 0.0, "rates": {"100 °C": {"prefactor_THz": 0.76, "log10_of_the_rate_per_second": {"r²SCAN": -7.4, "HSE06": -8.6, "DD-PBE0": -8.6, "HISS": -10.3, "HSE06, relaxed": -7.7}, "range_in_decades": 2.9}, "250 °C": {"prefactor_THz": 0.75, "log10_of_the_rate_per_second": {"r²SCAN": -1.9, "HSE06": -2.7, "DD-PBE0": -2.8, "HISS": -4.0, "HSE06, relaxed": -2.1}, "range_in_decades": 2.1}, "400 °C": {"prefactor_THz": 0.74, "log10_of_the_rate_per_second": {"r²SCAN": 1.2, "HSE06": 0.5, "DD-PBE0": 0.5, "HISS": -0.4, "HSE06, relaxed": 1.0}, "range_in_decades": 1.6}}}], "barriers_of_the_other_hops_that_were_found,_in_r²SCAN_at_the_lower_cutoff_eV": [1.54, 1.58, 2.16, 3.04, 3.5], "notes": ["r²SCAN's search also met a minimum 0.46 eV under the start, with the defect 3.2 Å away and 3 of the atoms moved by over 0.5 Å."]}], "note_on_the_runs": "A run of rough relaxations has up to four, with the time of all and the steps of the longest.", "run_times": ["rough r²SCAN relaxations of a search, in our DFT code, 10 runs (180 atoms): 350 to 2,220 s each on 4 vCPUs (AMD EPYC, Intel Xeon).", "rough r²SCAN bands, with their saddles and descents, in our DFT code, 16 runs (180 atoms): 529 to 6,661 s each on 4 vCPUs (AMD EPYC, Intel Xeon).", "r²SCAN saddle search and single point, in our DFT code (180 atoms): 859 s on 8 vCPUs (Intel Xeon).", "single points in HSE06, DD-PBE0, HISS, with the search for lower states, in our DFT code, 2 runs (180 atoms): 42 to 57 s each on one H100.", "HSE06 saddle search and single point, in our DFT code (180 atoms): 80 s on one H100.", "r²SCAN relaxation and single point, in our DFT code (180 atoms): 225 s on 8 vCPUs (Intel Xeon).", "HSE06 relaxation and single point, in our DFT code (180 atoms): 24 s on one H100.", "the whole cell's rough r²SCAN force constants, by finite differences, in our DFT code, 2 runs (180 atoms): 235 to 267 s each on one H100."]}